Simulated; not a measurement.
{"reaction": "Al(CH3CH(CH3)O)(CH3)2 + cyclo[OSiH2OSiH2] → Al(OSiH2OSiH2CH3)(CH3CH(CH3)O)(CH3)", "site": "cyclo[OSiH2OSiH2] stands for a siloxane ring of two Si. The surface is silica.", "what": "Exchange, which opens the ring. It breaks Al–C and Si–O, and makes Al–O and Si–C.", "abbreviations": {"CH3CH(CH3)O": "isopropoxide"}, "about": "In area-selective deposition, unwanted growth often starts at a few sites or flaws of the surface that should stay bare. This is one first reaction at such a site, of a precursor, a fragment of one, an inhibitor, a co-reactant or a by-product. The second reactant is a small molecule that stands for one site of a surface, and its other groups only cap the bonds that would go on into the solid. It's free in the gas, so it lacks the solid's stiffness, crowding and neighbouring sites, and a cap that bends round and binds can set a value or a trend. Each molecule is taken as a monomer, though some dimerise, as many of Al's do. The entropies and rates are those of two free molecules, so they don't give a chance of sticking to a surface. The reaction was listed by rule, so the same pair may react faster in another way, and its molecules may never have been made. A complex may be held by a cap, and needn't be the lowest. Formulas show which atoms were joined at the start, and no multiple bonds.", "method": {"program": "PySCF 2.15.1, in Gaussian basis sets with density fitting. Elements beyond Kr have scalar-relativistic core potentials, and lighter ones no relativity.", "search": "The learned potential OrbMol-v2 searched each molecule's shapes, conformers and spins. It sought the path from random guesses with the bonds half made, and by drawing the free molecules together, and followed each saddle down on both sides. Isomers of one complex are taken to interconvert freely.", "structures": "The lowest few forms of each molecule and the lowest path's saddles were relaxed in ωB97X-D3(BJ), in def2-TZVP with def2-SVP on C and H. So were that path's intermediates, and the reactants' complex and the deepest one where the potential binds them by over 34 kJ/mol, in one whole spin. That functional also gave the harmonic vibrations (by finite differences), the dipoles, the Mayer bond orders and the Hirshfeld charges, whose free atoms are spherical, spin-restricted Hartree–Fock ones.", "energies": "Single points on those structures in def2-TZVPD, with no counterpoise correction. ωB97M-V is the main method, and each molecule has the spin that is lowest in it. Open shells are unrestricted, and so is a singlet saddle, pair's complex or molecule with a partly filled d shell, where ωB97X-D3(BJ) finds that lower. Those states were tested for stability only in that functional, from which the others start. The d⁰ molecules of Cr, Ru and Os were tested too, unless a doubt says otherwise, but are taken as open shells only where all four functionals prefer that by 8 kJ/mol or more, since exact exchange favours it. Other singlet molecules are restricted and untested. r²SCAN has no exact exchange, and usually puts barriers too low. Spin–orbit coupling is left out, but for the levels of free O, OH and halogen atoms, which are from separate first-order PBE0 runs in our DFT code.", "thermal_terms": "Ideal gases at 1 bar, of rigid rotors with unscaled harmonic vibrations, each in one conformer. The entropy of modes under about 100 cm⁻¹ is damped by Grimme's formula. All the methods share these terms.", "rates": "Transition-state theory from the free reactants over each saddle, with Eckart's tunnelling. That is in series with their meeting, as hard spheres 5 Å across, and with the products' parting, by detailed balance with such a meeting (or for a single product, with its falling apart at kT/h). They're forward rates, in the limit of high pressure, with any complex in a steady state. An error of 10 kJ/mol changes one eightfold at 300 °C. The shared entropies' error can be tenfold too, and isn't in the spread."}, "known_errors": ["Against measurements on small molecules, ωB97M-V missed three of our five marks. Its reaction enthalpies are off by 7 kJ/mol on average (8%) in 27 cases with no transition metal, which passed, and by 20 (24%) in 14 with one, which missed. Its 16 rates of abstraction are off threefold on average, which passed. Its 12 other rates are off twentyfold, and their changes between like cases by 106%, which missed. The worst are its only two of transition metals: Ti(NMe2)4 with NH3 is ten million times too slow, for no known reason, and Fe(CO)4 with H2, which changes spin, 20,000 times too fast. Its 20 activation energies are off by 7 kJ/mol (42%), which missed. In that order CCSD(T), which lacks that Ti case, is off by 6%, 16%, elevenfold, eightfold and 21%. Four more cases have no calculated rate. Nearly all the rates are of silanes and germanes, and none is of Mo, W, Ru, Rh or Ir, nor of an exchange between centres, a silylation, an addition to an oxo or a transfer of O.", "In 47 random cases with a rate, most of them small, a separate search from other random starts gave one over ten times higher in 1 (2%), by 300,000 times, and over ten times lower in 2.", "DFT refines only the potential's lowest saddle for a stage, unless that fails. ", "No site's model was checked against a measurement on a surface. So a small difference between two sites may be chance."], "molecules": {"Al(CH3CH(CH3)O)(CH3)2": {"spin": "singlet", "reacting_bonds": ["Al–C 1.95 Å, order 1.08"], "charges_e": ["Al +0.61"], "dipole_D": 0.99, "symmetry_number": 1}, "cyclo[OSiH2OSiH2]": {"spin": "singlet", "reacting_bonds": ["Si–O 1.68 Å, order 1.06"], "charges_e": ["Si +0.50"], "dipole_D": 0.0, "symmetry_number": 4}, "Al(OSiH2OSiH2CH3)(CH3CH(CH3)O)(CH3)": {"spin": "singlet", "reacting_bonds": ["Al–O 1.72 Å, order 1.03", "Si–C 1.85 Å, order 1.17"], "charges_e": ["Al +0.57", "Si +0.46"], "dipole_D": 1.72, "symmetry_number": 1}}, "the_parted_bond_in_the_product": "Al–C 4.10 Å, order 0.00", "reaction_enthalpy_at_298_K_kJ_mol": {"ωB97M-V": -194.5, "PW6B95-D3(BJ)": -197.1, "PBE0-D3(BJ)": -198.0, "r²SCAN-D4": -201.2, "range": "6.7 kJ/mol, 3% of their mean size", "signs": "agree"}, "of_which_zero_point_kJ_mol": 9.2, "reaction_entropy_at_298_K_J_mol_K": -181.2, "ωB97M-V_reaction_free_energy_at_1_bar_kJ_mol": {"100 °C": -126.3, "200 °C": -107.6, "300 °C": -88.9, "400 °C": -70.2}, "paths": [{"whole_spin": "singlet", "tries": 208, "path": "The lowest found. A lower one may exist.", "stages": [{"saddle_between": "the reactants' complex and the product, by descents on the potential, whose saddle is like this one", "imaginary_mode_cm-1": "180i", "enthalpy_over_the_free_reactants_at_298_K_kJ_mol": {"ωB97M-V": -51.7, "PW6B95-D3(BJ)": -58.9, "PBE0-D3(BJ)": -59.5, "r²SCAN-D4": -58.8, "range": "7.8 kJ/mol, 14% of their mean size", "signs": "agree"}, "of_which_zero_point_kJ_mol": 9.4, "entropy_at_298_K_J_mol_K": -208.3, "parting": ["Al–C 2.21 Å, order 0.42", "Si–O 1.91 Å, order 0.56"], "forming": ["Al–O 1.78 Å, order 0.75", "Si–C 2.06 Å, order 0.78"], "other_bonds_between_the_two": ["Al–Si 2.84 Å, order 0.12"], "charge_on_the_first_reactants_atoms_e": 0.12, "structure_Å": "Al 0.00 0.00 0.00; C 0.84 1.37 1.08; H 0.38 2.36 0.91; H 0.74 1.15 2.15; H 1.92 1.47 0.86; C 0.58 0.53 -2.07; H 0.38 0.45 -3.15; H -0.38 0.98 -1.73; H 1.36 1.29 -1.94; C -2.92 -0.79 -1.88; H -3.15 0.28 -2.02; H -2.03 -1.03 -2.48; H -3.76 -1.38 -2.27; C -2.67 -1.09 -0.40; H -3.60 -0.87 0.16; C -2.31 -2.56 -0.18; H -2.09 -2.74 0.88; H -3.14 -3.22 -0.48; H -1.42 -2.84 -0.78; O -1.67 -0.24 0.12; O 2.43 -2.67 -1.56; Si 1.95 -2.81 -0.02; H 2.99 -2.56 1.01; H 1.17 -4.02 0.32; O 0.94 -1.49 -0.21; Si 1.40 -1.36 -2.07; H 2.42 -0.79 -2.98; H 0.28 -2.05 -2.75"}], "lowest_complexes_found": [{"what": "the reactants' complex", "enthalpy_over_the_free_reactants_at_298_K_kJ_mol": {"ωB97M-V": -79.8, "PW6B95-D3(BJ)": -79.6, "PBE0-D3(BJ)": -77.3, "r²SCAN-D4": -78.4, "range": "2.5 kJ/mol, 3% of their mean size", "signs": "agree"}, "entropy_at_298_K_J_mol_K": -181.2, "parting": ["Al–C 1.97 Å, order 1.11", "Si–O 1.72 Å, order 0.88"], "forming": ["Al–O 1.96 Å, order 0.46", "Si–C 3.64 Å, order 0.00"], "charge_on_the_first_reactants_atoms_e": -0.21}]}], "rates": {"°C": [100, 200, 300, 400], "log10_rate_constant_cm3_per_molecule_and_s": {"ωB97M-V": [-10.2, -11.4, -12.2, -12.8], "PW6B95-D3(BJ)": [-9.6, -10.6, -11.5, -12.2], "PBE0-D3(BJ)": [-9.6, -10.6, -11.5, -12.2], "r²SCAN-D4": [-9.6, -10.6, -11.6, -12.2], "range": [0.6, 0.8, 0.7, 0.6]}, "ωB97M-V_log10_chance_per_collision": [-0.7, -1.9, -2.8, -3.4], "ωB97M-V_limited_at_300_°C_by": "a saddle", "ωB97M-V_tunnelling_factor_at_the_highest_saddle": [1.0, 1.0, 1.0, 1.0]}, "doubts": ["Some of these results are doubtful; see the notes after them."], "notes_on_the_results": {"doubts": ["In the product the new group has bent back and binds the metal again (Al–H 2.04 Å, order 0.18), which lowers its enthalpy and entropy. A surface may not allow that, unless it's by a neighbouring group of the site itself.", "Its highest saddle lies below the free reactants in electronic energy, where transition-state theory overstates the rate. No barrier was sought on the way into the complex before it."]}, "run_times": ["search over shapes, conformers and spins, with the learned potential OrbMol-v2, 2 runs (8 to 20 atoms): 16 to 70 s each on 4 vCPUs (AMD EPYC).", "ωB97X-D3(BJ) relaxations and vibrations, and single points in four functionals, in PySCF, 2 runs (8 to 20 atoms): 87 to 726 s each on 8 vCPUs (AMD EPYC).", "search over shapes, conformers and spins, with the learned potential OrbMol-v2 (28 atoms): 142 s on 16 vCPUs (AMD EPYC).", "ωB97X-D3(BJ) relaxations and vibrations, and single points in four functionals, in PySCF (28 atoms): 3,076 s on 16 vCPUs (AMD EPYC).", "search for a reaction's path, with the learned potential OrbMol-v2, 2 runs (28 atoms): 1,020 to 1,090 s each on 16 vCPUs (AMD EPYC).", "ωB97X-D3(BJ) saddle search and vibrations, and single points in four functionals, in PySCF (28 atoms): 2,583 s on 16 vCPUs (AMD EPYC).", "ωB97X-D3(BJ) relaxation of a complex, its vibrations, and single points in four functionals, in PySCF (28 atoms): 2,770 s on 16 vCPUs (AMD EPYC)."]}